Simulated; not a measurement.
{"material": "Pm-3m Sr₃BiN(110) on P-3m1 GeSb₄Te₇(0001)", "family": "junctions of semiconductors and insulators", "design": {"substrate": "GeSb4Te7", "film": "Sr3BiN", "fit": 1}, "method": "Our DFT code. r²SCAN+rVV10 with PAW at 480 eV and a dipole correction, on two stoichiometric slabs that meet at one interface, in vacuum. A metal's slab is about 12 Å thick, and another's about 18 to 22 Å, or less in the densest crystals. The learned potential PET-MAD, with D3, thins the strained film, relaxes each slab's far face, and searches the placings of a few stored endings. It moves a magnetic metal, and some other magnets, only as a whole, and those thin as a usual metal does. For up to three pairs of endings, DFT then relaxes up to 6 Å on each side of the interface, with the rest of the film rigid, and the same atoms of each slab alone. The values are those of the pair with the highest work of separation less the cost of its two cuts, which is the potential's less what the bare slabs gain in DFT. Band edges are the unstrained bulk crystals' in HSE06, plus spin–orbit shifts from r²SCAN in VASP where an element is as heavy as Cu (in a magnet, only with Se, Br, Te or I). They are lined up by the atoms' potentials in each slab's middle, and followed to the interface along any field there. Where a metal's carriers enter r²SCAN's own bands, they are read just behind the relaxed atoms. The crystals were relaxed once beforehand in VASP's r²SCAN+rVV10, and PET-MAD ranked their faces.", "check_against_measurements": {"summary": "The valence offsets were compared with published measurements on 103 pairs, whatever face was measured, and the conduction offsets on 40, many of them derived from measured gaps. They were 0.91 and 0.93 eV off (root mean square). Half of the valence offsets were within 0.38 eV, but 19 missed by over 1 eV, and the worst by 3.9 eV. Sorted afterwards, those with a face that is said to be made neutral by a partly filled plane, or with a warning of a field, did no better than predicting no change, and those with a gap of over 6 eV were about 1.2 eV off. The work and the dipole are unchecked. About a fifth of the library was added after this comparison: most of its magnets, ordered alloys and semimetals, every crystal of over 24 atoms, and those with Pr, Nd or a noble gas.", "properties": {"valence offset": {"bar": "missed, with a mean error in a change of 0.92 eV, against a bar of 0.35 and 1.76 for predicting no change", "least_change_taken_as_resolved": "0.95 eV"}, "conduction offset": {"bar": "missed, with a mean error in a change of 0.70 eV, against a bar of 0.35 and 1.42 for predicting no change", "least_change_taken_as_resolved": "0.95 eV"}}}, "no_result": "The band edges of bulk GeSb₄Te₇ couldn't be calculated, so no DFT was run on the interface. The electrons did not reach self-consistency.", "run_times": ["structure search with the learned potential PET-MAD and D3 (240 atoms): 259 s on 16 vCPUs (Intel Xeon).", "r²SCAN+rVV10 potentials and edges of a bulk crystal in our DFT code, 2 runs (5 to 12 atoms): 5 to 17 s each on 16 vCPUs (AMD EPYC).", "HSE06 band edges of a bulk crystal in our DFT code, 2 runs (5 to 12 atoms): 6 to 36 s each on 16 vCPUs (AMD EPYC)."]}